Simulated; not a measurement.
{"solid": "Cu2O", "about": "A crystal that was tested as a rival to conductors in their atomic layer deposition. It may be unstable, or no solid at these temperatures. It was relaxed from a database's structure, with no shaking. No other forms were searched, so this needn't be the lowest or the usual one.", "method": "Plane-wave PAW DFT, with no Hubbard U or spin–orbit coupling. rev-vdW-DF2 made the structures, and the other functionals are single points on those. Each energy had a search for lower electronic states, and is extrapolated to no smearing. optB88-vdW is close kin to rev-vdW-DF2, so their agreement shows little, and RPBE has no dispersion, which leaves layered and molecular crystals strained or unbound. Every functional's thermal terms come from rev-vdW-DF2's harmonic phonons (by phonopy), at a fixed volume, with no electronic, magnetic or configurational entropy. Melting, sublimation and other changes of phase are ignored.", "lab_check": "This sort of solid hasn't been checked against measurements here.", "formation_in_eV_an_atom": {"from": "solid Cu and O₂ as an ideal gas at 1 bar", "static_energy": {"rev-vdW-DF2": -0.47, "r²SCAN+rVV10": -0.492, "optB88-vdW": -0.535, "RPBE": -0.331}, "agreement_on_that": "The methods agree on the sign, and range over 0.20 eV an atom, or 45% of their mean.", "enthalpy_at_298_K": {"rev-vdW-DF2": -0.462, "r²SCAN+rVV10": -0.483, "optB88-vdW": -0.527, "RPBE": -0.323}, "free_energy_at_200_°C": {"rev-vdW-DF2": -0.346, "r²SCAN+rVV10": -0.367, "optB88-vdW": -0.411, "RPBE": -0.207}, "free_energy_at_300_°C": {"rev-vdW-DF2": -0.322, "r²SCAN+rVV10": -0.343, "optB88-vdW": -0.387, "RPBE": -0.183}, "free_energy_at_400_°C": {"rev-vdW-DF2": -0.298, "r²SCAN+rVV10": -0.32, "optB88-vdW": -0.364, "RPBE": -0.159}}, "in_rev-vdW-DF2": {"space_group": "Pn-3m (224)", "volume_in_Å³_an_atom": 13.02, "shortest_distances_in_Å": {"Cu–Cu": 3.023, "Cu–O": 1.851}, "structure": {"cell": {"a_Å": 4.275, "b_Å": 4.275, "c_Å": 4.275, "alpha": 90.0, "beta": 90.0, "gamma": 90.0}, "fractional_positions": "Cu 0.2500 0.2500 0.7500; Cu 0.7500 0.2500 0.2500; Cu 0.2500 0.7500 0.2500; Cu 0.7500 0.7500 0.7500; O 0.5000 0.5000 0.5000; O 0.0000 0.0000 0.0000"}, "phonons": {"atoms_in_the_supercell": 48, "highest_in_cm⁻¹_with_no_LO–TO_splitting": 625, "zero_point_energy_in_eV_an_atom": 0.049, "entropy_at_298_K_in_J/K_a_mole_of_formula_units": 96.8}}, "Kohn–Sham_gap_in_eV_on_the_k-mesh,_which_can_miss_the_band_edges_or_a_crossing": {"rev-vdW-DF2": 0.57, "r²SCAN+rVV10": 0.73, "optB88-vdW": 0.61, "RPBE": 0.52}, "run_times": ["rev-vdW-DF2 relaxation of a crystal (6 atoms): 8 s on 16 vCPUs (AMD EPYC).", "rev-vdW-DF2 single point, with a search for lower electronic states (6 atoms): 7 s on 16 vCPUs (AMD EPYC).", "r²SCAN+rVV10 single point, with a search for lower electronic states (6 atoms): 15 s on 16 vCPUs (AMD EPYC).", "optB88-vdW single point, with a search for lower electronic states (6 atoms): 6 s on 16 vCPUs (AMD EPYC).", "RPBE single point, with a search for lower electronic states (6 atoms): 6 s on 16 vCPUs (AMD EPYC).", "rev-vdW-DF2 forces for phonopy's finite displacements, in the DFT code (48 atoms): 38 s on 16 vCPUs (AMD EPYC)."]}